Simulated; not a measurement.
{"property": "how strain changes a point defect's energies", "host": "cuprite Cu2O", "formula": "Cu2O", "defect": "N on a site of O", "symbol": "N_O", "method": "Plane-wave PAW DFT, in a supercell of 120 sites with one k-point away from Γ, Gaussian smearing of 0.01 eV and no symmetry, at 0 K and without vibrations, dispersion or spin–orbit coupling. Each charge starts from its own lowest site, structure and spin, which a search of many sites, rebonded shapes and random moves had found in r²SCAN and HSE06, without strain and with an older build. HSE06 relaxed the atoms to 0.005 eV/Å without strain, and to 0.01 at each strain of the series. DD-r²SCAN and r²SCAN each moved the atoms again, without strain. Each method has its own lattice and elastic constants, and its cutoff's middle is 510 eV in HSE06, 570 eV in DD-r²SCAN and 570 eV in r²SCAN. DD-r²SCAN is a dielectric-dependent global hybrid on r²SCAN, whose 12.1% of exact exchange is the inverse of r²SCAN's optical permittivity. Each relaxed cell was searched for lower electronic states, with an open shell's net spin held. A strained one starts from the unstrained structure and magnetic order, so another form may come lower under strain. Dipoles come from the stress less the perfect supercell's, averaged over the defect's own symmetry. Charged formation energies have Kumagai and Oba's correction, with r²SCAN's static permittivity and its slope in the strain. Their dipoles take the band edge's own slope, in place of the program's estimated offset.", "known_error": "Against measurements, and as a share of their mean size, HSE06 missed the volumes of 12 dopants in Si, Ge, GaAs and diamond by 20% on average, the pressure shifts of 16 levels in Si, Ge, GaAs and InP by 19%, and the traceless dipoles of 6 defects in Si and diamond by 26%, with every clear sign right. Most of those levels' shifts are largely the band's own. No other host was checked, and so no oxide or nitride.", "definitions": "Strain and stress are positive in tension. The conventional cell's a lies along x and its b in the plane of x and y, and tensors are listed as xx, yy, zz, yz, xz and xy. The elastic dipole is minus the formation energy's slope in the strain, with the atoms' chemical potentials fixed. The relaxation volume is that energy's slope in the pressure, where 1 Å³ is 6.24 meV/GPa. It's the crystal's change of volume at a fixed number of sites. An atom's listed neighbours are only its nearest, and may leave out bonds that are over about a tenth longer. A charged defect's values depend on where its electrons go, and have the Fermi level tied to the valence band's top unless they name the conduction band. Where a strain splits either edge, dipoles and slopes take its mean, while the series takes the highest valence state and the lowest conduction one. Under biaxial strain the crystal is a film on the named plane with a free face, and under uniaxial stress a bar along the named direction with free sides, both by linear elasticity. Slopes are for the printed orientation under each equivalent plane or direction. The series takes at each sign the one that lowers the energy most, as if the defect could turn. Each charge is oriented and turned by itself, so the difference of two charges' printed slopes needn't be a level's. The values hold only for the printed form and its copies under the host's symmetry. Any form on an unlike site or along an unlike bond wasn't strained, though it can lie close in energy and have slopes of the other sign.", "notes": ["All the methods share a supercell and k-point that needn't have the host's symmetry. Where an unpaired electron has nearly equal orbitals to choose from, that can pick one or turn the dipole."], "host_crystal": {"space_group": "Pn-3m", "a_b_c_Å": {"HSE06": [4.282, 4.282, 4.282], "DD-r²SCAN": [4.249, 4.249, 4.249], "r²SCAN": [4.247, 4.247, 4.247]}, "volume_per_atom_Å3": {"HSE06": 13.08, "DD-r²SCAN": 12.78, "r²SCAN": 12.77}, "bulk_modulus_GPa": {"HSE06": 114, "DD-r²SCAN": 126, "r²SCAN": 128}, "elastic_constants_in_HSE06_GPa": {"C11": 127, "C12": 108, "C44": 13}, "band_gap_eV": {"HSE06": 1.97, "DD-r²SCAN": 1.83, "r²SCAN": 0.79}, "gap_under_pressure_meV_per_GPa": {"HSE06": 23.9, "DD-r²SCAN": 20.7, "r²SCAN": 18.2}, "dipole_to_add_per_unit_charge_for_the_conduction_band_in_HSE06_eV": [2.7, 2.7, 2.7, 0.0, 0.0, 0.0]}, "states": [{"charge": 1, "net_spin_μB": 2, "structure_in_HSE06": {"point_group_within_0.04_Å": "2", "in_words": "One N has 4 Cu at 1.81 Å, and lies on a site of O, which in the perfect crystal has 4 neighbours at a mean 1.85 Å. The largest moments, in μB, are 0.22 on N, 0.22 on Cu, 0.22 on Cu and 0.16 on Cu.", "nearest_atoms_Å": ["N 0.00 0.00 0.00", "Cu 1.05 1.04 1.05", "Cu 1.05 -1.04 -1.05", "Cu -1.04 -1.06 1.04", "Cu -1.04 1.06 -1.04"]}, "Bader_charges_and_volumes_in_HSE06": "N -1.18 e and 11.3 Å³; the perfect host's Cu +0.58 e and 14.2 Å³; the perfect host's O -1.16 e and 10.9 Å³", "elastic_dipole_eV": {"HSE06": [-1.8, 0.3, -1.8, 0.4, 0.0, 0.0], "DD-r²SCAN": [-2.0, 0.3, -1.7, 0.4, 0.0, 0.0], "r²SCAN": [-2.0, 0.4, -1.7, 0.5, 0.0, 0.0]}, "relaxation_volume_Å3": {"HSE06": -1.6, "DD-r²SCAN": -1.4, "r²SCAN": -1.4}, "relaxation_volume_with_the_Fermi_level_at_the_conduction_band_Å3": {"HSE06": 2.3, "DD-r²SCAN": 1.9, "r²SCAN": 1.6}, "slopes_of_the_formation_energy": {"meV_per_%_of_biaxial_strain": {"(0 0 1)": {"HSE06": -14, "DD-r²SCAN": -14, "r²SCAN": -13}, "(0 1 0)": {"HSE06": 40, "DD-r²SCAN": 42, "r²SCAN": 44}, "(1 0 0)": {"HSE06": -16, "DD-r²SCAN": -20, "r²SCAN": -23}}, "meV_per_%_of_strain_under_uniaxial_stress": {"[1 1 0], [1 -1 0]": {"HSE06": -5, "DD-r²SCAN": -4, "r²SCAN": -3}, "[1 0 1], [1 0 -1]": {"HSE06": 14, "DD-r²SCAN": 12, "r²SCAN": 9}, "[0 1 1]": {"HSE06": -11, "DD-r²SCAN": -12, "r²SCAN": -12}, "[0 1 -1]": {"HSE06": 0, "DD-r²SCAN": 0, "r²SCAN": 3}}}}, {"charge": 0, "net_spin_μB": 1, "structure_in_HSE06": {"point_group_within_0.04_Å": "2", "in_words": "One N has 4 Cu at 1.81 to 1.82 Å, and lies on a site of O, which in the perfect crystal has 4 neighbours at a mean 1.85 Å. The largest moments, in μB, are 0.17 on Cu, 0.16 on N and 0.14 on Cu.", "nearest_atoms_Å": ["N 0.00 0.00 0.00", "Cu 1.01 1.09 1.04", "Cu 1.06 -1.02 -1.06", "Cu -1.04 -1.02 1.08", "Cu -1.02 1.10 -1.02"]}, "Bader_charges_and_volumes_in_HSE06": "N -1.20 e and 11.4 Å³", "elastic_dipole_eV": {"HSE06": [-2.3, -0.6, -0.7, 0.0, -0.2, 0.0], "DD-r²SCAN": [-2.2, -0.5, -0.7, 0.0, -0.1, 0.0], "r²SCAN": [-2.2, -0.4, -0.7, 0.0, 0.1, 0.0]}, "relaxation_volume_Å3": {"HSE06": -1.7, "DD-r²SCAN": -1.4, "r²SCAN": -1.4}, "slopes_of_the_formation_energy": {"meV_per_%_of_biaxial_strain": {"(0 0 1)": {"HSE06": 16, "DD-r²SCAN": 14, "r²SCAN": 14}, "(0 1 0)": {"HSE06": 21, "DD-r²SCAN": 20, "r²SCAN": 22}, "(1 0 0)": {"HSE06": -26, "DD-r²SCAN": -26, "r²SCAN": -28}}, "meV_per_%_of_strain_under_uniaxial_stress": {"[1 1 0], [1 -1 0]": {"HSE06": 5, "DD-r²SCAN": 4, "r²SCAN": 3}, "[1 0 1]": {"HSE06": 10, "DD-r²SCAN": 7, "r²SCAN": 3}, "[1 0 -1]": {"HSE06": 4, "DD-r²SCAN": 4, "r²SCAN": 6}, "[0 1 1], [0 1 -1]": {"HSE06": -9, "DD-r²SCAN": -7, "r²SCAN": -6}}}}, {"charge": -1, "net_spin_μB": 0, "structure_in_HSE06": {"point_group_within_0.1_Å": "-43m", "in_words": "One N has 4 Cu at 1.82 Å, and lies on a site of O, which in the perfect crystal has 4 neighbours at a mean 1.85 Å.", "nearest_atoms_Å": ["N 0.00 0.00 0.00", "Cu 1.05 1.05 1.05", "Cu 1.05 -1.05 -1.05", "Cu -1.05 -1.05 1.05", "Cu -1.05 1.05 -1.05"]}, "Bader_charges_and_volumes_in_HSE06": "N -1.25 e and 11.6 Å³", "elastic_dipole_eV": {"HSE06": [-1.9, -1.9, -1.9, 0.0, 0.0, 0.0], "DD-r²SCAN": [-1.7, -1.7, -1.7, 0.0, 0.0, 0.0], "r²SCAN": [-1.4, -1.4, -1.4, 0.0, 0.0, 0.0]}, "relaxation_volume_Å3": {"HSE06": -2.6, "DD-r²SCAN": -2.1, "r²SCAN": -1.8}, "relaxation_volume_with_the_Fermi_level_at_the_conduction_band_Å3": {"HSE06": -6.5, "DD-r²SCAN": -5.4, "r²SCAN": -4.7}, "slopes_of_the_formation_energy": {"meV_per_%_of_biaxial_strain": {"(0 0 1), (0 1 0), (1 0 0)": {"HSE06": 6, "DD-r²SCAN": 4, "r²SCAN": 4}}, "meV_per_%_of_strain_under_uniaxial_stress": {"[1 1 0], [1 0 1], [1 0 -1], [1 -1 0], [0 1 1], [0 1 -1]": {"HSE06": 2, "DD-r²SCAN": 1, "r²SCAN": 1}}}}], "levels": [{"transition": "(+1/0)", "notes": ["In r²SCAN it lies outside the gap."], "above_the_valence_band_eV": {"HSE06": 0.05, "DD-r²SCAN": 0.08, "r²SCAN": -0.13}, "growth_of_its_distance_from_the_valence_band_meV_per_GPa": {"HSE06": -1, "DD-r²SCAN": 0, "r²SCAN": 0}, "growth_of_its_distance_from_the_conduction_band_meV_per_GPa": {"HSE06": 25, "DD-r²SCAN": 21, "r²SCAN": 18}}, {"transition": "(0/-1)", "above_the_valence_band_eV": {"HSE06": 0.63, "DD-r²SCAN": 0.59, "r²SCAN": 0.25}, "growth_of_its_distance_from_the_valence_band_meV_per_GPa": {"HSE06": -6, "DD-r²SCAN": -4, "r²SCAN": -3}, "growth_of_its_distance_from_the_conduction_band_meV_per_GPa": {"HSE06": 30, "DD-r²SCAN": 25, "r²SCAN": 21}}], "agreement_of_the_methods": "Each of the defect's volumes and slopes has 3 methods. Of the 18 that aren't close to zero, they agree on every sign, and their range is a median 26% of the largest size. They agree on the order of the charges' volumes.", "series_in_HSE06": {"hydrostatic_pressure": {"volume_change_%": [-1.5, 0.0, 1.5], "pressure_GPa": [1.77, 0.0, -1.64], "band_gap_eV": [2.007, 1.966, 1.925], "charge_+1": {"change_in_formation_energy_meV": [-16, 0, 17], "the_same_at_the_conduction_band_meV": [25, 0, -24], "mean_distance_from_N_to_its_4_nearest_Cu_Å": [1.807, 1.814, 1.823]}, "charge_0": {"change_in_formation_energy_meV": [-18, 0, 18], "mean_distance_from_N_to_its_4_nearest_Cu_Å": [1.808, 1.815, 1.822]}, "charge_-1": {"change_in_formation_energy_meV": [-28, 0, 27], "mean_distance_from_N_to_its_4_nearest_Cu_Å": [1.813, 1.821, 1.828]}, "(+1/0)_above_the_valence_band_eV": [0.05, 0.052, 0.053], "(0/-1)_above_the_valence_band_eV": [0.62, 0.63, 0.639]}, "biaxial_strain_on_(0 0 1)_unless_another_is_named": {"strain_%": [-2.0, -1.0, 0.0, 1.0, 2.0], "stress_GPa": [-1.04, -0.52, 0.0, 0.51, 1.02], "volume_change_per_unit_strain": 0.3, "band_gap_eV": [1.921, 1.945, 1.966, 1.904, 1.847], "rise_of_the_valence_top_beyond_its_mean_slope_meV": [54, 27, 0, 51, 96], "charge_+1": {"plane": ["(0 1 0)", "(0 1 0)", null, "(1 0 0)", "(1 0 0)"], "change_in_formation_energy_meV": [-30, -14, 0, 35, 66], "the_same_at_the_conduction_band_meV": [-75, -35, 0, -26, -53], "mean_distance_from_N_to_its_4_nearest_Cu_Å": [1.812, 1.813, 1.814, 1.816, 1.818]}, "charge_0": {"plane": ["(0 1 0)", "(0 1 0)", null, "(1 0 0)", "(1 0 0)"], "change_in_formation_energy_meV": [-41, -21, 0, -30, -59], "mean_distance_from_N_to_its_4_nearest_Cu_Å": [1.813, 1.814, 1.815, 1.817, 1.819]}, "charge_-1": {"change_in_formation_energy_meV": [-68, -34, 0, -47, -88], "mean_distance_from_N_to_its_4_nearest_Cu_Å": [1.818, 1.819, 1.821, 1.822, 1.824]}, "(+1/0)_above_the_valence_band_eV": [0.041, 0.046, 0.052, -0.014, -0.072], "notes": ["At +1% and +2%, (+1/0) lies in the valence band, so the charge +1 isn't stable in the gap there, though the supercell holds it."], "(0/-1)_above_the_valence_band_eV": [0.604, 0.617, 0.63, 0.613, 0.601]}, "uniaxial_stress_along_[1 1 0]_unless_another_is_named": {"strain_%": [-1.0, 0.0, 1.0], "stress_GPa": [-0.35, 0.0, 0.35], "volume_change_per_unit_strain": 0.1, "band_gap_eV": [1.945, 1.966, 1.945], "rise_of_the_valence_top_beyond_its_mean_slope_meV": [23, 0, 17], "charge_+1": {"direction": ["[1 0 1]", null, "[0 1 1]"], "change_in_formation_energy_meV": [8, 0, 7], "the_same_at_the_conduction_band_meV": [-12, 0, -14], "mean_distance_from_N_to_its_4_nearest_Cu_Å": [1.814, 1.814, 1.815]}, "charge_0": {"direction": ["[1 0 1]", null, "[0 1 1]"], "change_in_formation_energy_meV": [-13, 0, -10], "mean_distance_from_N_to_its_4_nearest_Cu_Å": [1.815, 1.815, 1.815]}, "charge_-1": {"change_in_formation_energy_meV": [-25, 0, -16], "mean_distance_from_N_to_its_4_nearest_Cu_Å": [1.82, 1.821, 1.821]}, "(+1/0)_above_the_valence_band_eV": [0.03, 0.052, 0.035], "(0/-1)_above_the_valence_band_eV": [0.619, 0.63, 0.624]}}, "run_times": ["HSE06 relaxation and search for lower states of the perfect supercell, in the DFT code (120 atoms): 37 s on one H200.", "HSE06 relaxation and search for lower states, in the DFT code, 3 runs (120 atoms): 36 to 78 s each on one H200.", "HSE06 relaxations and searches for lower states under strain of the perfect supercell, in the DFT code, 6 runs (120 atoms): 62 to 123 s each on one H200.", "HSE06 relaxations and searches for lower states under strain of the perfect supercell, in the DFT code (120 atoms): 118 s on one H100.", "HSE06 relaxations and searches for lower states under strain, in the DFT code, 3 runs (120 atoms): 231 to 327 s each on one H200.", "DD-r²SCAN relaxation and search for lower states of the perfect supercell, in the DFT code (120 atoms): 50 s on one H100.", "DD-r²SCAN relaxation and search for lower states, in the DFT code, 3 runs (120 atoms): 60 to 88 s each on one H200.", "r²SCAN relaxation and search for lower states of the perfect supercell, in the DFT code (120 atoms): 319 s on 8 vCPUs (AMD EPYC).", "r²SCAN relaxation and search for lower states, in the DFT code, 3 runs (120 atoms): 210 to 862 s each on 8 vCPUs (AMD EPYC)."]}